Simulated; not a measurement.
{"material": "P-4m2 AlInP₂(100) [zincblende (110)] on C2/c Li₃TaO₄(001)", "family": "junctions of semiconductors and insulators", "design": {"substrate": "Li3TaO4", "film": "AlInP2", "fit": 1}, "method": "One abrupt interface between two stoichiometric slabs in vacuum, at 0 K, with the film strained to the substrate. Indices are on the axes of each space group's standard setting. Each crystal was relaxed beforehand in r²SCAN+rVV10 in VASP. The learned potential PET-MAD ranked its faces and endings, and with D3 chose the arrangement, and but for magnetic metals and some other magnets set the film's thinning and inner displacements and each slab's far face, which DFT holds as they are. r²SCAN+rVV10 in our DFT code (PAW, 480 eV, dipole correction) relaxed up to 6 Å on each side of the interface, and the same atoms of each slab alone, for up to three pairs of endings. The values are those of the pair with the highest work of separation less the cost of its two cuts, which is the potential's less what the bare slabs gain in DFT. Band edges are those of the unstrained bulk crystals in HSE06, plus any spin–orbit shift from r²SCAN in VASP, lined up by the atoms' potentials in each slab's middle, and followed to the interface along any field there.", "check_against_measurements": {"summary": "The valence offsets were compared with published measurements on 103 pairs, whatever face was measured, and the conduction offsets on 40, many of them derived from measured gaps. They were 0.91 and 0.93 eV off (root mean square). Half of the valence offsets were within 0.38 eV, but 19 missed by over 1 eV, and the worst by 3.9 eV. Sorted afterwards, those with a face that is said to be made neutral by a partly filled plane, or with a warning of a field, did no better than predicting no change, and those with a gap of over 6 eV were about 1.2 eV off. The work and the dipole are unchecked. About a fifth of the library was added after this comparison: most of its magnets, ordered alloys and semimetals, every crystal of over 24 atoms, and those with Pr, Nd or a noble gas.", "properties": {"valence offset": {"bar": "missed, with a mean error in a change of 0.92 eV, against a bar of 0.35 and 1.76 for predicting no change", "least_change_taken_as_resolved": "0.95 eV"}, "conduction offset": {"bar": "missed, with a mean error in a change of 0.70 eV, against a bar of 0.35 and 1.42 for predicting no change", "least_change_taken_as_resolved": "0.95 eV"}}}, "warnings": ["Under this face, AlInP₂'s ordered cell has planes with unlike shares of In and Al, where a random alloy's are alike. So its bare levels and the values belong to this ordering and ending, and needn't be the alloy's.", "Only those faces of Li₃TaO₄ that have small cells were tried, so it may have one of lower energy.", "AlInP₂ is a small ordered cell, which stands for a crystal whose mixed atoms are usually disordered. Its gap and band edges may differ from a random one's by a few tenths of an eV.", "Nothing tests how far the two crystals would react in time, or whether this interface could be grown. Other faces, endings or oxygen contents can give very different values."], "caution": "Some of these results are doubtful; see the notes after them.", "substrate": {"formula": "Li3TaO4", "space_group": "C2/c", "lattice_lengths_A": [8.431, 8.459, 9.246], "face": "(001)", "cells_in_the_ending": 1, "outer_planes_before_relaxing": "Li₃TaO₄, Li₃TaO₄ at 2.2 Å", "on_the_relaxed_bare_face": "each element's outermost atom lies at a depth of 0.0 Å for O, 0.2 Å for Li and 0.5 Å for Ta", "hse06_gap_eV": 6.16, "r2scan_rvv10_gap_without_spin_orbit_coupling_eV": 5.12, "spin_orbit_coupling_included": true, "bare_ionisation_energy_eV": 7.65, "bare_electron_affinity_eV": 1.49}, "film": {"formula": "AlInP2", "space_group": "P-4m2", "lattice_lengths_A": [4.0, 4.0, 5.688], "face": "(100)", "cells_in_the_ending": 1, "outer_planes_before_relaxing": "AlP, InP at 2.0 Å", "on_the_relaxed_bare_face": "each element's outermost atom lies at a depth of 0.0 Å for P, 0.7 Å for Al and 2.1 Å for In", "note": "The lattice lengths are the unstrained crystal's, and the bare levels the strained film's.", "hse06_gap_eV": 2.19, "r2scan_rvv10_gap_without_spin_orbit_coupling_eV": 1.84, "spin_orbit_coupling_included": true, "bare_ionisation_energy_eV": 6.03, "bare_electron_affinity_eV": 3.84}, "fit": "3 cells of AlInP₂(100) on 2 of Li₃TaO₄(001), with [001] along [1-10], in 71.3 Å² and 220 atoms; the film is strained by +5.0% and −0.5% in the plane and −1.8% along its normal", "values": {"valence_offset_eV": 3.3, "conduction_offset_eV": -0.67, "work_of_separation_J_per_m2": 0.98, "shortest_distance_across_A": 1.82, "interface_dipole_eV": 1.69, "alignment": "straddling (type I), with the lower conduction edge in AlInP₂ and the higher valence edge in AlInP₂"}, "standard_errors": {}, "definitions": {"valence_offset_eV": "The film's valence edge less the substrate's.", "conduction_offset_eV": "The film's conduction edge less the substrate's.", "work_of_separation_J_per_m2": "The energy to part the interface into two relaxed slabs, with the film still strained.", "shortest_distance_across_A": "The shortest distance between an atom of the substrate and one of the film.", "interface_dipole_eV": "How far joining raises the film's levels against the substrate's, from where a common vacuum level puts them."}, "search": ["the learned potential PET-MAD, with D3's dispersion, relaxed 64 placings of 4 pairs of endings, and has a work of separation of 1.03 J/m² for this one", "Li₃TaO₄ ends, before relaxing and in one cell of its face, in Li₃TaO₄, Li₃TaO₄ at 2.2 Å", "AlInP₂ ends, before relaxing and in one cell of its face, in AlP, InP at 2.0 Å", "AlInP₂'s indices are on its ordered cell's axes, and its (100) is the (110) face of its parent zincblende"], "other_endings": ["in the same DFT with Li₃TaO₄ ending in Li₃TaO₄, Li₃TaO₄ at 2.1 Å, which ranks 0.04 J/m² behind: valence offset +3.06 eV, conduction offset −0.91 eV, dipole +1.40 eV and work of separation 0.94 J/m², with a bare ionisation energy of 7.69 eV for Li₃TaO₄ and Al–O nearest across (its joined cell's furthest atom, of O, moved 2.94 Å; less sure, for a rearranged joined cell and the start of a reaction or of mixing)", "in the same DFT with AlInP₂ ending in InP, AlP at 2.0 Å, which ranks 0.39 J/m² behind: valence offset +2.54 eV, conduction offset −1.43 eV, dipole +0.79 eV and work of separation 0.59 J/m², with a bare ionisation energy of 5.89 eV for AlInP₂ and In–O nearest across (its joined cell's furthest atom, of O, moved 0.63 Å)"], "bonding": "shortest distance across 1.82 Å (Al–O, the film's atom first); contacts within 1.17 times their covalent radii and 0.7 Å of both atoms' shortest: Al–O 4.2 per nm² at 1.82–1.86 Å, P–Li 2.8 per nm² at 2.47–2.67 Å, P–Ta 2.8 per nm² at 2.61–2.70 Å", "structure": {"cell_A": [[5.971, 0.0, 0.0], [-0.04, 11.943, 0.0], [0.0, 0.0, 53.76]], "symbols": "Li O O Li Ta O Li O O Li O Ta Li O O Li Li O O Li Ta O Li O O Li O Ta Li O O Li Li O O Li Ta O Li O O Li O Ta Li O O Li Li O O Li Ta O Li O O Li O Ta Li O O Li Li O O Li Ta O Li O O Li O Ta Li O O Li Li O O Li Ta O Li O O Li O Ta Li O O Li Li O O Li Ta O Li O O Li O Ta Li O O Li Li O O Li Ta O Li O O Li O Ta Li O O Li Li O O Li Ta O Li O O Li O Ta Li O O Li Li O O Li Ta O Li O O Li O Ta Li O O Li In P Al P In P Al P In P Al P In P Al P In P Al P In P Al P In P Al P In P Al P In P Al P In P Al P In P Al P In P Al P In P Al P In P Al P In P Al P", "substrate_atoms": 160, "positions_from_the_learned_potential_A": [[0.89, 2.08, 7.51], [2.51, 0.97, 7.35], [5.02, 3.64, 7.3], [0.33, 5.12, 7.58], [3.94, 2.14, 7.78], [5.27, 0.81, 7.71], [3.65, 5.22, 7.56], [2.32, 3.66, 7.79], [3.72, 2.32, 9.66], [2.14, 0.74, 9.63], [0.76, 5.15, 9.65], [2.02, 3.76, 9.69], [5.52, 0.72, 9.73], [0.84, 2.29, 9.78], [3.63, 5.14, 9.82], [5.2, 3.75, 9.87], [3.7, 2.26, 11.72], [2.34, 3.82, 11.68], [5.17, 0.67, 11.73], [0.76, 2.0, 11.77], [3.71, 5.43, 11.78], [2.32, 0.7, 11.84], [0.73, 5.32, 11.89], [5.14, 3.83, 11.88], [3.8, 5.13, 13.74], [2.24, 3.65, 13.75], [0.67, 2.3, 13.79], [5.22, 3.53, 13.83], [2.23, 1.01, 13.84], [3.79, 2.3, 13.89], [0.64, 5.15, 13.93], [5.23, 0.73, 13.94], [3.73, 5.22, 15.8], [5.3, 3.83, 15.8], [2.18, 0.68, 15.84], [3.47, 2.25, 15.89], [0.94, 5.23, 15.9], [2.18, 3.81, 15.95], [0.83, 2.24, 15.98], [5.33, 0.67, 15.99], [0.63, 5.31, 17.86], [5.13, 3.74, 17.87], [3.78, 2.17, 17.9], [5.02, 0.75, 17.95], [2.48, 3.73, 17.96], [3.77, 5.29, 18.01], [0.66, 2.15, 18.05], [2.22, 0.76, 18.05], [0.72, 5.24, 19.91], [5.32, 0.83, 19.92], [2.16, 3.68, 19.96], [3.73, 4.97, 20.01], [0.74, 2.44, 20.02], [5.29, 3.68, 20.06], [3.72, 2.33, 20.1], [2.16, 0.85, 20.1], [0.81, 2.15, 21.97], [5.24, 0.67, 21.96], [3.63, 5.27, 22.01], [2.24, 0.56, 22.05], [5.17, 4.0, 22.06], [0.79, 5.29, 22.17], [3.59, 2.22, 22.17], [2.25, 3.73, 22.02], [0.73, 2.25, 23.92], [2.32, 0.87, 23.99], [5.07, 3.75, 24.1], [0.46, 5.22, 24.12], [3.9, 2.28, 24.13], [5.19, 0.92, 24.12], [3.81, 5.28, 24.43], [2.09, 3.51, 24.51], [3.69, 2.2, 26.1], [2.25, 0.71, 25.96], [0.74, 4.75, 27.13], [2.21, 3.6, 26.47], [5.36, 0.67, 26.14], [0.92, 1.87, 26.93], [3.47, 4.96, 26.37], [5.03, 3.75, 26.75], [0.87, 8.05, 7.51], [2.49, 6.94, 7.35], [5.0, 9.61, 7.3], [0.31, 11.09, 7.58], [3.92, 8.11, 7.78], [5.25, 6.78, 7.71], [3.63, 11.19, 7.56], [2.3, 9.63, 7.79], [3.7, 8.29, 9.66], [2.13, 6.71, 9.63], [0.74, 11.12, 9.65], [2.0, 9.74, 9.69], [5.5, 6.69, 9.73], [0.82, 8.26, 9.78], [3.61, 11.11, 9.82], [5.18, 9.72, 9.87], [3.68, 8.23, 11.72], [2.32, 9.79, 11.68], [5.15, 6.65, 11.73], [0.74, 7.97, 11.77], [3.69, 11.4, 11.78], [2.3, 6.67, 11.84], [0.71, 11.29, 11.89], [5.12, 9.8, 11.88], [3.78, 11.1, 13.74], [2.22, 9.62, 13.75], [0.65, 8.27, 13.79], [5.2, 9.5, 13.83], [2.21, 6.98, 13.84], [3.77, 8.27, 13.89], [0.62, 11.12, 13.93], [5.21, 6.71, 13.94], [3.71, 11.19, 15.8], [5.28, 9.8, 15.8], [2.16, 6.66, 15.84], [3.45, 8.22, 15.89], [0.92, 11.2, 15.9], [2.16, 9.78, 15.95], [0.81, 8.21, 15.98], [5.31, 6.64, 15.99], [0.61, 11.28, 17.86], [5.11, 9.71, 17.87], [3.76, 8.14, 17.9], [5.0, 6.72, 17.95], [2.46, 9.7, 17.96], [3.75, 11.26, 18.01], [0.64, 8.12, 18.05], [2.2, 6.73, 18.05], [0.7, 11.21, 19.91], [5.3, 6.8, 19.92], [2.14, 9.65, 19.96], [3.71, 10.94, 20.01], [0.72, 8.42, 20.02], [5.27, 9.65, 20.06], [3.7, 8.3, 20.1], [2.14, 6.82, 20.1], [0.8, 8.1, 21.99], [5.2, 6.62, 21.9], [3.64, 11.27, 22.02], [2.23, 6.51, 22.08], [5.19, 9.94, 22.05], [0.79, 11.26, 22.11], [3.63, 8.09, 22.2], [2.22, 9.69, 22.15], [0.74, 8.23, 23.97], [2.32, 6.76, 24.07], [5.14, 9.63, 24.04], [0.49, 11.19, 24.05], [3.9, 8.21, 24.17], [5.18, 6.84, 24.45], [3.87, 11.23, 24.07], [2.24, 9.52, 24.26], [3.61, 8.39, 26.13], [2.59, 6.71, 26.45], [0.83, 11.19, 25.91], [2.25, 10.02, 26.22], [5.29, 7.33, 26.57], [0.71, 8.72, 27.01], [3.69, 11.19, 26.0], [5.27, 9.98, 26.18], [4.54, 10.98, 45.87], [5.9, 8.99, 46.46], [1.16, 8.99, 44.43], [2.5, 10.99, 44.4], [4.13, 10.98, 42.38], [5.76, 8.99, 42.42], [1.14, 8.99, 40.45], [2.48, 10.99, 40.45], [4.12, 10.98, 38.48], [5.73, 8.98, 38.48], [1.14, 8.99, 36.52], [2.48, 10.99, 36.52], [4.12, 10.98, 34.55], [5.73, 8.98, 34.55], [1.12, 9.02, 32.56], [2.51, 10.99, 32.55], [4.07, 10.99, 30.46], [5.64, 8.98, 30.65], [1.14, 8.85, 28.78], [2.26, 10.96, 28.68], [4.56, 7.0, 45.87], [5.91, 5.01, 46.46], [1.17, 5.01, 44.43], [2.52, 7.0, 44.4], [4.14, 7.0, 42.38], [5.78, 5.01, 42.42], [1.15, 5.01, 40.45], [2.49, 7.01, 40.45], [4.13, 6.99, 38.48], [5.75, 5.0, 38.48], [1.15, 5.01, 36.52], [2.49, 7.01, 36.52], [4.13, 6.99, 34.55], [5.75, 5.0, 34.55], [1.19, 5.01, 32.62], [2.47, 7.02, 32.66], [4.11, 6.98, 30.72], [5.75, 5.04, 30.72], [1.27, 5.06, 28.88], [2.53, 7.0, 28.84], [4.57, 3.02, 45.87], [5.92, 1.03, 46.46], [1.19, 1.03, 44.43], [2.53, 3.02, 44.4], [4.16, 3.02, 42.38], [5.79, 1.03, 42.42], [1.16, 1.03, 40.45], [2.51, 3.02, 40.45], [4.14, 3.01, 38.48], [5.76, 1.02, 38.48], [1.16, 1.03, 36.52], [2.51, 3.02, 36.52], [4.14, 3.01, 34.55], [5.76, 1.02, 34.55], [1.16, 1.0, 32.54], [2.51, 3.0, 32.62], [4.3, 3.01, 30.79], [5.78, 1.0, 30.53], [1.31, 1.27, 28.6], [2.66, 3.14, 28.94]], "relaxed_positions_A": [[0.89, 2.08, 7.51], [2.51, 0.97, 7.35], [5.02, 3.64, 7.3], [0.33, 5.12, 7.58], [3.94, 2.14, 7.78], [5.27, 0.81, 7.71], [3.65, 5.22, 7.56], [2.32, 3.66, 7.79], [3.72, 2.32, 9.66], [2.14, 0.74, 9.63], [0.76, 5.15, 9.65], [2.02, 3.76, 9.69], [5.52, 0.72, 9.73], [0.84, 2.29, 9.78], [3.63, 5.14, 9.82], [5.2, 3.75, 9.87], [3.7, 2.26, 11.72], [2.34, 3.82, 11.68], [5.17, 0.67, 11.73], [0.76, 2.0, 11.77], [3.71, 5.43, 11.78], [2.32, 0.7, 11.84], [0.73, 5.32, 11.89], [5.14, 3.83, 11.88], [3.8, 5.13, 13.74], [2.24, 3.65, 13.75], [0.67, 2.3, 13.79], [5.22, 3.53, 13.83], [2.23, 1.01, 13.84], [3.79, 2.3, 13.89], [0.64, 5.15, 13.93], [5.23, 0.73, 13.94], [3.73, 5.22, 15.8], [5.3, 3.83, 15.8], [2.18, 0.68, 15.84], [3.47, 2.25, 15.89], [0.94, 5.23, 15.9], [2.18, 3.81, 15.95], [0.83, 2.24, 15.98], [5.33, 0.67, 15.99], [0.63, 5.31, 17.86], [5.13, 3.74, 17.87], [3.78, 2.17, 17.9], [5.02, 0.75, 17.95], [2.48, 3.73, 17.96], [3.77, 5.29, 18.01], [0.66, 2.15, 18.05], [2.22, 0.76, 18.05], [0.72, 5.24, 19.91], [5.32, 0.83, 19.92], [2.16, 3.68, 19.96], [3.73, 4.97, 20.01], [0.74, 2.44, 20.02], [5.29, 3.68, 20.06], [3.72, 2.33, 20.1], [2.16, 0.85, 20.1], [0.81, 2.15, 21.96], [5.24, 0.68, 21.99], [3.63, 5.27, 21.99], [2.25, 0.55, 22.06], [5.16, 4.0, 22.07], [0.8, 5.28, 22.14], [3.58, 2.21, 22.18], [2.24, 3.73, 22.05], [0.72, 2.26, 23.91], [2.32, 0.85, 24.0], [5.07, 3.74, 24.06], [0.45, 5.21, 24.1], [3.91, 2.27, 24.16], [5.2, 0.91, 24.13], [3.81, 5.26, 24.46], [2.08, 3.5, 24.55], [3.69, 2.16, 26.1], [2.28, 0.71, 25.99], [0.83, 4.72, 27.31], [2.21, 3.57, 26.51], [5.35, 0.73, 26.22], [1.04, 1.87, 27.05], [3.46, 4.95, 26.38], [4.96, 4.02, 27.18], [0.87, 8.05, 7.51], [2.49, 6.94, 7.35], [5.0, 9.61, 7.3], [0.31, 11.09, 7.58], [3.92, 8.11, 7.78], [5.25, 6.78, 7.71], [3.63, 11.19, 7.56], [2.3, 9.63, 7.79], [3.7, 8.29, 9.66], [2.13, 6.71, 9.63], [0.74, 11.12, 9.65], [2.0, 9.74, 9.69], [5.5, 6.69, 9.73], [0.82, 8.26, 9.78], [3.61, 11.11, 9.82], [5.18, 9.72, 9.87], [3.68, 8.23, 11.72], [2.32, 9.79, 11.68], [5.15, 6.65, 11.73], [0.74, 7.97, 11.77], [3.69, 11.4, 11.78], [2.3, 6.67, 11.84], [0.71, 11.29, 11.89], [5.12, 9.8, 11.88], [3.78, 11.1, 13.74], [2.22, 9.62, 13.75], [0.65, 8.27, 13.79], [5.2, 9.5, 13.83], [2.21, 6.98, 13.84], [3.77, 8.27, 13.89], [0.62, 11.12, 13.93], [5.21, 6.71, 13.94], [3.71, 11.19, 15.8], [5.28, 9.8, 15.8], [2.16, 6.66, 15.84], [3.45, 8.22, 15.89], [0.92, 11.2, 15.9], [2.16, 9.78, 15.95], [0.81, 8.21, 15.98], [5.31, 6.64, 15.99], [0.61, 11.28, 17.86], [5.11, 9.71, 17.87], [3.76, 8.14, 17.9], [5.0, 6.72, 17.95], [2.46, 9.7, 17.96], [3.75, 11.26, 18.01], [0.64, 8.12, 18.05], [2.2, 6.73, 18.05], [0.7, 11.21, 19.91], [5.3, 6.8, 19.92], [2.14, 9.65, 19.96], [3.71, 10.94, 20.01], [0.72, 8.42, 20.02], [5.27, 9.65, 20.06], [3.7, 8.3, 20.1], [2.14, 6.82, 20.1], [0.79, 8.11, 21.98], [5.2, 6.64, 22.01], [3.64, 11.26, 22.03], [2.23, 6.52, 22.09], [5.18, 9.93, 22.07], [0.78, 11.26, 22.12], [3.59, 8.13, 22.22], [2.21, 9.67, 22.19], [0.73, 8.21, 23.96], [2.31, 6.75, 24.08], [5.13, 9.61, 24.08], [0.51, 11.2, 24.08], [3.91, 8.18, 24.21], [5.16, 6.79, 24.22], [3.85, 11.22, 24.1], [2.21, 9.51, 24.31], [3.61, 8.38, 26.15], [2.56, 6.66, 26.48], [0.83, 11.22, 25.95], [2.22, 10.02, 26.25], [4.9, 7.78, 27.45], [0.75, 8.84, 27.22], [3.67, 11.18, 26.01], [5.28, 10.03, 26.18], [4.75, 11.02, 46.01], [6.11, 9.03, 46.6], [1.37, 9.03, 44.57], [2.71, 11.02, 44.54], [4.34, 11.01, 42.52], [5.97, 9.03, 42.56], [1.35, 9.03, 40.58], [2.69, 11.02, 40.58], [4.33, 11.01, 38.62], [5.94, 9.02, 38.62], [1.35, 9.03, 36.66], [2.69, 11.02, 36.66], [4.33, 11.01, 34.69], [5.94, 9.02, 34.69], [1.32, 9.06, 32.71], [2.73, 11.02, 32.67], [4.28, 11.02, 30.6], [5.84, 9.01, 30.78], [1.35, 8.92, 28.94], [2.49, 10.99, 28.76], [4.77, 7.03, 46.01], [6.12, 5.05, 46.6], [1.38, 5.05, 44.57], [2.73, 7.04, 44.54], [4.35, 7.03, 42.52], [5.99, 5.05, 42.56], [1.36, 5.05, 40.58], [2.71, 7.04, 40.58], [4.34, 7.03, 38.62], [5.96, 5.04, 38.62], [1.36, 5.05, 36.66], [2.71, 7.04, 36.66], [4.34, 7.03, 34.69], [5.96, 5.04, 34.69], [1.39, 5.04, 32.76], [2.67, 7.05, 32.8], [4.3, 7.0, 30.88], [5.97, 5.08, 30.83], [1.51, 5.07, 29.0], [2.78, 7.04, 28.91], [4.78, 3.05, 46.01], [6.14, 1.07, 46.6], [1.4, 1.07, 44.57], [2.74, 3.06, 44.54], [4.37, 3.05, 42.52], [6.0, 1.06, 42.56], [1.37, 1.07, 40.58], [2.72, 3.06, 40.58], [4.35, 3.05, 38.62], [5.97, 1.06, 38.62], [1.37, 1.07, 36.66], [2.72, 3.06, 36.66], [4.35, 3.05, 34.69], [5.97, 1.06, 34.69], [1.37, 1.03, 32.68], [2.72, 3.03, 32.73], [4.51, 3.04, 30.91], [6.0, 1.03, 30.64], [1.5, 1.28, 28.71], [2.91, 3.15, 28.98]], "largest_force_eV_per_A": 0.058}, "notes_on_the_results": {"warnings": ["The joined cell has rearranged, moving an atom of Li in Li₃TaO₄ by 1.8 Å, and another search could end elsewhere.", "The crystals have begun to react or mix, and the values include that. These atoms have lost at least half of their shortest bonds to their own crystal, and are bonded to the other: 1 O of Li₃TaO₄ (from Li to Al)."]}, "run_times": ["structure search with the learned potential PET-MAD and D3 (220 atoms): 567 s on 16 vCPUs (AMD EPYC).", "r²SCAN+rVV10 potentials and edges of a bulk crystal in our DFT code, 2 runs (4 to 32 atoms): 5 to 25 s each on 16 vCPUs (AMD EPYC).", "HSE06 band edges of a bulk crystal in our DFT code (32 atoms): 13 s on 60 vCPUs (AMD EPYC).", "HSE06 band edges of a bulk crystal in our DFT code (4 atoms): 7 s on 16 vCPUs (AMD EPYC).", "r²SCAN+rVV10 relaxation of a slab in our DFT code, 7 runs (60 to 220 atoms): 63 to 1,856 s each on 16 vCPUs (AMD EPYC).", "r²SCAN+rVV10 single point of a slab in our DFT code, 7 runs (60 to 220 atoms): 38 to 241 s each on 16 vCPUs (AMD EPYC, Intel Xeon)."]}